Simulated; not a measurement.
{"material": "I-42m Zr₃GeO₈(001) on F-43m BN(100)", "family": "junctions of semiconductors and insulators", "design": {"substrate": "BN F-43m", "film": "Zr3GeO8", "fit": 1}, "method": "One abrupt interface between two stoichiometric slabs in vacuum, at 0 K, with the film strained to the substrate. Indices are on the axes of each space group's standard setting. Each crystal was relaxed beforehand in r²SCAN+rVV10 in VASP. The learned potential PET-MAD ranked its faces and endings, and with D3 chose the arrangement, and but for magnetic metals and some other magnets set the film's thinning and inner displacements and each slab's far face, which DFT holds as they are. r²SCAN+rVV10 in our DFT code (PAW, 480 eV, dipole correction) relaxed up to 6 Å on each side of the interface, and the same atoms of each slab alone, for up to three pairs of endings. The values are those of the pair with the highest work of separation less the cost of its two cuts, which is the potential's less what the bare slabs gain in DFT. Band edges are those of the unstrained bulk crystals in HSE06, plus any spin–orbit shift from r²SCAN in VASP, lined up by the atoms' potentials in each slab's middle, and followed to the interface along any field there.", "check_against_measurements": {"summary": "The valence offsets were compared with published measurements on 103 pairs, whatever face was measured, and the conduction offsets on 40, many of them derived from measured gaps. They were 0.91 and 0.93 eV off (root mean square). Half of the valence offsets were within 0.38 eV, but 19 missed by over 1 eV, and the worst by 3.9 eV. Sorted afterwards, those with a face that is said to be made neutral by a partly filled plane, or with a warning of a field, did no better than predicting no change, and those with a gap of over 6 eV were about 1.2 eV off. The work and the dipole are unchecked. About a fifth of the library was added after this comparison: most of its magnets, ordered alloys and semimetals, every crystal of over 24 atoms, and those with Pr, Nd or a noble gas.", "properties": {"valence offset": {"bar": "missed, with a mean error in a change of 0.92 eV, against a bar of 0.35 and 1.76 for predicting no change", "least_change_taken_as_resolved": "0.95 eV"}, "conduction offset": {"bar": "missed, with a mean error in a change of 0.70 eV, against a bar of 0.35 and 1.42 for predicting no change", "least_change_taken_as_resolved": "0.95 eV"}}}, "known_limit": "Our DFT code often warns that a k-mesh, which is shifted off Γ, lacks the crystal's symmetry. For 107 bulk crystals with that warning, the HSE06 gaps were within 0.1 eV of VASP's. Its effect on the slabs is untested.", "warnings": ["Nothing tests how far the two crystals would react in time, or whether this interface could be grown. Other faces, endings or oxygen contents can give very different values."], "caution": "Some of these results are doubtful; see the notes after them.", "substrate": {"formula": "BN", "space_group": "F-43m", "lattice_lengths_A": [3.611, 3.611, 3.611], "face": "(100)", "cells_in_the_ending": 2, "outer_planes_before_relaxing": "N, B₂ at 0.9 Å, N₂ at 1.8 Å, B₂ at 2.7 Å", "on_the_relaxed_bare_face": "each element's outermost atom lies at a depth of 0.0 Å for N and 0.9 Å for B", "hse06_gap_eV": 5.79, "r2scan_rvv10_gap_without_spin_orbit_coupling_eV": 4.96, "spin_orbit_coupling_included": false, "bare_ionisation_energy_eV": 10.19, "bare_electron_affinity_eV": 4.4}, "film": {"formula": "Zr3GeO8", "space_group": "I-42m", "lattice_lengths_A": [5.009, 5.009, 10.454], "face": "(001)", "cells_in_the_ending": 1, "outer_planes_before_relaxing": "O₂, Zr₂ at 1.0 Å, O₂ at 1.9 Å, O₂ at 2.6 Å", "on_the_relaxed_bare_face": "each element's outermost atom lies at a depth of 0.0 Å for O, 0.9 Å for Zr and 3.5 Å for Ge", "note": "The lattice lengths are the unstrained crystal's, and the bare levels the strained film's.", "hse06_gap_eV": 5.72, "r2scan_rvv10_gap_without_spin_orbit_coupling_eV": 4.58, "spin_orbit_coupling_included": true, "bare_ionisation_energy_eV": 8.81, "bare_electron_affinity_eV": 3.09}, "fit": "1 cell of Zr₃GeO₈(001) on 4 of BN(100), with [100] along [01-1], in 26.1 Å² and 112 atoms; the film is strained by +1.9% and +1.9% in the plane and −1.0% along its normal", "values": {"valence_offset_eV": -2.14, "conduction_offset_eV": -2.22, "work_of_separation_J_per_m2": 4.59, "shortest_distance_across_A": 1.56, "interface_dipole_eV": -3.52, "alignment": "staggered (type II), with the lower conduction edge in Zr₃GeO₈ and the higher valence edge in BN"}, "standard_errors": {}, "definitions": {"valence_offset_eV": "The film's valence edge less the substrate's.", "conduction_offset_eV": "The film's conduction edge less the substrate's.", "work_of_separation_J_per_m2": "The energy to part the interface into two relaxed slabs, with the film still strained.", "shortest_distance_across_A": "The shortest distance between an atom of the substrate and one of the film.", "interface_dipole_eV": "How far joining raises the film's levels against the substrate's, from where a common vacuum level puts them."}, "search": ["the learned potential PET-MAD, with D3's dispersion, relaxed 32 placings of 4 pairs of endings, and has a work of separation of 4.31 J/m² for this one", "BN(100) is made neutral by a partly filled outer plane, and ends, before relaxing and in 2 cells of its face, in N, B₂ at 0.9 Å, N₂ at 1.8 Å, B₂ at 2.7 Å", "Zr₃GeO₈ ends, before relaxing and in one cell of its face, in O₂, Zr₂ at 1.0 Å, O₂ at 1.9 Å, O₂ at 2.6 Å"], "other_endings": ["in the same DFT with Zr₃GeO₈ ending in O₂, ZrGe at 0.9 Å, O₂ at 1.9 Å, O₂ at 2.6 Å, which ranks 0.58 J/m² behind: valence offset −1.25 eV, conduction offset −1.33 eV, dipole −2.78 eV and work of separation 4.01 J/m², with a bare ionisation energy of 8.66 eV for Zr₃GeO₈ and O–B nearest across (its joined cell's furthest atom, of O, moved 0.89 Å; less sure, for states deep in a bare slab's gap)", "in the same DFT with BN ending in B, N₂ at 0.9 Å, B₂ at 1.8 Å, N₂ at 2.7 Å and Zr₃GeO₈ ending in O₂, ZrGe at 0.9 Å, O₂ at 1.9 Å, O₂ at 2.6 Å, which ranks 1.78 J/m² behind: valence offset −2.40 eV, conduction offset −2.47 eV, dipole −0.05 eV and work of separation 2.78 J/m², with a bare ionisation energy of 6.31 eV for BN, a bare ionisation energy of 8.66 eV for Zr₃GeO₈ and O–B nearest across (its joined cell's furthest atom, of O, moved 1.20 Å)"], "bonding": "shortest distance across 1.56 Å (O–B, the film's atom first); contacts within 1.17 times their covalent radii and 0.7 Å of both atoms' shortest: O–B 15.3 per nm² at 1.56–1.64 Å, Zr–N 15.3 per nm² at 2.26–2.32 Å", "structure": {"cell_A": [[0.0, 5.106, 0.0], [-5.106, 0.0, 0.0], [0.0, 0.0, 48.0]], "symbols": "N B B N N B B N N B B N N B B N N B B N N B B N N B B N N B B N N B B N N B B N N B B N N B B N N B B N N B B N N B B N N B B N O O Zr Ge O O O O Zr Zr O O O O Zr Ge O O O O Zr Zr O O O O Zr Ge O O O O Zr Zr O O O O Zr Ge O O O O Zr Zr O O", "substrate_atoms": 64, "positions_from_the_learned_potential_A": [[-0.0, 3.83, 6.66], [-1.0, 3.83, 7.62], [-1.56, 1.28, 7.62], [-1.28, 2.55, 8.44], [-3.83, 2.55, 8.44], [-0.0, 0.02, 9.36], [-5.11, 2.53, 9.37], [-0.0, 3.83, 10.25], [-0.0, 1.28, 10.26], [-1.28, 3.83, 11.15], [-1.28, 1.28, 11.15], [-1.28, 2.55, 12.06], [-3.83, 2.55, 12.06], [-5.11, 0.0, 12.96], [-5.11, 2.55, 12.96], [-5.11, 3.83, 13.86], [-5.11, 1.28, 13.86], [-3.83, 1.28, 14.77], [-1.28, 1.28, 14.77], [-1.28, 2.55, 15.67], [-3.83, 2.55, 15.67], [-5.11, 0.0, 16.57], [-0.0, 2.55, 16.57], [-0.0, 3.83, 17.47], [-5.11, 1.28, 17.46], [-3.83, 1.27, 18.37], [-1.28, 1.29, 18.36], [-1.28, 2.55, 19.28], [-3.83, 2.55, 19.26], [-0.04, 0.02, 20.16], [-5.07, 2.48, 20.19], [-0.02, 1.21, 21.06], [-2.56, 1.28, 6.66], [-3.55, 1.28, 7.62], [-4.12, 3.83, 7.62], [-3.83, 5.11, 8.44], [-1.28, 0.0, 8.44], [-2.55, 2.57, 9.36], [-2.55, 5.09, 9.37], [-2.55, 1.28, 10.25], [-2.55, 3.83, 10.26], [-3.83, 1.28, 11.15], [-3.83, 3.83, 11.15], [-3.83, 0.0, 12.06], [-1.28, 0.0, 12.06], [-2.55, 2.55, 12.96], [-2.55, 0.0, 12.96], [-2.55, 1.28, 13.86], [-2.55, 3.83, 13.86], [-1.28, 3.83, 14.77], [-3.83, 3.83, 14.77], [-3.83, 0.0, 15.67], [-1.28, 0.0, 15.67], [-2.55, 2.55, 16.57], [-2.55, 0.0, 16.57], [-2.55, 1.28, 17.47], [-2.56, 3.83, 17.46], [-1.28, 3.82, 18.36], [-3.83, 3.83, 18.37], [-3.83, 5.11, 19.26], [-1.28, 0.0, 19.24], [-2.59, 2.63, 20.19], [-2.51, 5.08, 20.16], [-2.53, 3.9, 21.06], [-2.66, 3.75, 41.34], [-5.02, 1.38, 41.34], [-1.28, 0.01, 40.42], [-3.83, 2.57, 40.66], [-2.73, 1.46, 39.72], [-4.94, 3.67, 39.72], [-0.3, 0.99, 38.77], [-2.26, 4.14, 38.77], [-1.27, 2.57, 37.91], [-3.83, 0.02, 37.91], [-2.84, 1.58, 37.0], [-4.81, 3.55, 37.0], [-0.19, 1.1, 36.23], [-2.36, 4.04, 36.23], [-3.82, 2.57, 35.31], [-1.27, 0.01, 35.31], [-0.19, 4.04, 34.38], [-2.36, 1.1, 34.38], [-2.83, 3.56, 33.66], [-4.82, 1.57, 33.66], [-3.82, 0.01, 32.72], [-1.27, 2.57, 32.72], [-0.27, 4.12, 31.78], [-2.27, 1.01, 31.78], [-2.74, 3.65, 31.06], [-4.91, 1.48, 31.06], [-1.27, 0.01, 30.13], [-3.82, 2.57, 30.13], [-2.74, 1.48, 29.21], [-4.91, 3.65, 29.21], [-0.27, 1.01, 28.48], [-2.27, 4.12, 28.48], [-1.27, 2.57, 27.55], [-3.82, 0.01, 27.55], [-2.81, 1.55, 26.56], [-4.84, 3.58, 26.56], [-0.22, 1.07, 25.91], [-2.32, 4.06, 25.91], [-3.82, 2.56, 25.03], [-1.27, 0.01, 24.94], [-0.23, 4.14, 23.84], [-2.31, 0.99, 23.84], [-2.85, 3.48, 23.49], [-4.79, 1.65, 23.48], [-3.83, 0.01, 22.49], [-1.27, 2.56, 22.49], [-5.09, 3.78, 21.04], [-2.57, 1.33, 21.04]], "relaxed_positions_A": [[-0.0, 3.83, 6.66], [-1.0, 3.83, 7.62], [-1.56, 1.28, 7.62], [-1.28, 2.55, 8.44], [-3.83, 2.55, 8.44], [-0.0, 0.02, 9.36], [-5.11, 2.53, 9.37], [-0.0, 3.83, 10.25], [-0.0, 1.28, 10.26], [-1.28, 3.83, 11.15], [-1.28, 1.28, 11.15], [-1.28, 2.55, 12.06], [-3.83, 2.55, 12.06], [-5.11, 0.0, 12.96], [-5.11, 2.55, 12.96], [-5.11, 3.83, 13.86], [-5.11, 1.28, 13.86], [-3.83, 1.28, 14.77], [-1.28, 1.28, 14.77], [-1.28, 2.55, 15.67], [-3.83, 2.55, 15.67], [-5.11, 0.0, 16.57], [0.0, 2.55, 16.57], [0.0, 3.83, 17.47], [-5.1, 1.28, 17.47], [-3.83, 1.27, 18.37], [-1.28, 1.28, 18.37], [-1.28, 2.55, 19.29], [-3.83, 2.55, 19.27], [-0.04, 0.03, 20.17], [-5.06, 2.48, 20.19], [-0.01, 1.21, 21.07], [-2.56, 1.28, 6.66], [-3.55, 1.28, 7.62], [-4.12, 3.83, 7.62], [-3.83, 5.11, 8.44], [-1.28, 0.0, 8.44], [-2.55, 2.57, 9.36], [-2.55, 5.09, 9.37], [-2.55, 1.28, 10.25], [-2.55, 3.83, 10.26], [-3.83, 1.28, 11.15], [-3.83, 3.83, 11.15], [-3.83, 0.0, 12.06], [-1.28, 0.0, 12.06], [-2.55, 2.55, 12.96], [-2.55, 0.0, 12.96], [-2.55, 1.28, 13.86], [-2.55, 3.83, 13.86], [-1.28, 3.83, 14.77], [-3.83, 3.83, 14.77], [-3.83, 0.0, 15.67], [-1.28, 0.0, 15.67], [-2.55, 2.55, 16.57], [-2.55, 0.0, 16.57], [-2.55, 1.28, 17.47], [-2.55, 3.83, 17.47], [-1.28, 3.82, 18.37], [-3.83, 3.83, 18.37], [-3.83, 5.11, 19.28], [-1.28, 0.0, 19.25], [-2.6, 2.62, 20.19], [-2.51, 5.08, 20.17], [-2.54, 3.89, 21.07], [-2.66, 3.74, 41.34], [-5.02, 1.38, 41.34], [-1.29, 0.01, 40.42], [-3.84, 2.56, 40.66], [-2.74, 1.45, 39.72], [-4.94, 3.66, 39.72], [-0.31, 0.98, 38.77], [-2.26, 4.14, 38.78], [-1.28, 2.56, 37.91], [-3.84, 0.01, 37.91], [-2.85, 1.58, 37.0], [-4.82, 3.55, 37.0], [-0.19, 1.09, 36.24], [-2.36, 4.03, 36.24], [-3.83, 2.56, 35.31], [-1.28, 0.01, 35.31], [-0.19, 4.03, 34.38], [-2.36, 1.09, 34.38], [-2.83, 3.56, 33.66], [-4.83, 1.56, 33.66], [-3.83, 0.01, 32.72], [-1.28, 2.56, 32.72], [-0.28, 4.12, 31.79], [-2.27, 1.0, 31.79], [-2.75, 3.64, 31.06], [-4.91, 1.48, 31.06], [-1.28, 0.01, 30.14], [-3.83, 2.56, 30.14], [-2.75, 1.48, 29.21], [-4.91, 3.64, 29.21], [-0.28, 1.0, 28.49], [-2.27, 4.12, 28.49], [-1.28, 2.56, 27.55], [-3.83, 0.01, 27.55], [-2.82, 1.55, 26.6], [-4.84, 3.57, 26.6], [-0.23, 1.06, 25.94], [-2.32, 4.06, 25.94], [-3.83, 2.56, 25.01], [-1.28, 0.01, 24.94], [-0.23, 4.11, 23.89], [-2.32, 1.01, 23.89], [-2.85, 3.5, 23.51], [-4.81, 1.62, 23.51], [-3.83, 0.01, 22.48], [-1.28, 2.56, 22.47], [-5.1, 3.78, 21.07], [-2.56, 1.33, 21.07]], "largest_force_eV_per_A": 0.037}, "notes_on_the_results": {"warnings": ["Alone, the slab of BN has states deep in its gap, as a face that isn't fully reconstructed does. Its bare levels, the dipole and the work may therefore be far from a real surface's, and so may the line-up where the crystals hardly bond."]}, "run_times": ["structure search with the learned potential PET-MAD and D3 (112 atoms): 404 s on 16 vCPUs (AMD EPYC).", "r²SCAN+rVV10 potentials and edges of a bulk crystal in our DFT code, 2 runs (2 to 12 atoms): 5 to 9 s each on 16 vCPUs (AMD EPYC, Intel Xeon).", "HSE06 band edges of a bulk crystal in our DFT code, 2 runs (2 to 12 atoms): 6 to 13 s each on 16 vCPUs (AMD EPYC).", "r²SCAN+rVV10 relaxation of a slab in our DFT code, 7 runs (48 to 112 atoms): 31 to 451 s each on 16 vCPUs (AMD EPYC, Intel Xeon).", "r²SCAN+rVV10 single point of a slab in our DFT code, 7 runs (48 to 112 atoms): 17 to 96 s each on 16 vCPUs (AMD EPYC, Intel Xeon)."]}